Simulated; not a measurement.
{"property": "nucleation of a metal on a surface: a small cluster, flat against heaped", "metal": "Cu", "atoms": 6, "substrate": "α-cristobalite SiO₂(101) with 4.9 F per nm²", "series": ["Cu clusters on α-cristobalite SiO₂(101) with 4.9 F per nm², by the number of atoms", "Clusters of 6 atoms on α-cristobalite SiO₂(101) with 4.9 F per nm², by the metal", "Clusters of 6 Cu atoms, by the substrate"], "slab": "The slab was cut from the bulk crystal, with two sheets of tetrahedra. Its lowest layers are held at the bulk's places, and their cut bonds are capped with H. Its top was annealed with the learned potential PET-MAD-S 1.6, and r²SCAN+rVV10 then chose among several forms. Its cell has 104 atoms.", "method": "Plane-wave PAW DFT, with a dipole correction, a 2×2 k-mesh and 0.03 eV of Gaussian smearing, from which the energies are extrapolated to none. r²SCAN+rVV10 (cutoff 570 eV) chose the structures. PBEsol (510 eV) and rev-vdW-DF2 (510 eV) relaxed those again wherever they give a value, with no wider search. All are on r²SCAN+rVV10's lattice. HSE06+D3(BJ) (510 eV) gives single points on r²SCAN+rVV10's structures. In the DFT code each final energy had a search for lower electronic states with collinear spins, which doesn't try every magnetic order. There is no spin–orbit, zero-point or thermal term, and no vibrations were calculated. The free atom is in each method's lowest state, which needn't be the real atom's.", "search": "The learned potentials PET-MAD-S v1.6.0 and PET-OMat-S v1.0.0 (with D3) and a third one relaxed 506 random, grown and altered starts, and any that split or came within 4.3 Å of its periodic image was dropped. r²SCAN+rVV10 at 450 eV on a 1×1 k-mesh shifted off Γ began to relax 19 of their low structures, and went on with 8, of which 4 had the full settings. A potential also chose some of the relaxations' steps, but every structure here ends on DFT's own forces (at most 0.06 eV/Å, or 0.08 in the other relaxed methods).", "definitions": "A cluster is heaped if an atom sits on top of others, or stands over 1.2 Å above one and clearly further from the slab, so an upright one counts. Any other is called flat, and can be tilted, puckered or even three-dimensional. Either may be a saddle. One under which a bond of the slab has parted counts apart, as reacted. Reactions, alloying and defects weren't searched for. But for their difference, the energies are of the lower of flat and heaped, and a positive binding is a gain.", "known_errors": "This method missed our own marks against measurements. In r²SCAN+rVV10, dimers' binding on metals had a median error of 47% (0.09 eV; always guessing the measured median gives 34%), too strong in 6 of 14, with the right sign in 10 of 11 changes over 0.1 eV. Lone atoms' binding, nearly all on metals, had a median error of 26% (0.53 eV; always guessing the measured median gives 15%), too strong in 21 of 26, with the right sign in 48 of 62 changes over 0.1 eV. Whether the flat cluster of six is the lower gave the observed wetting in 50 of 59 pairs, and wrongly said 'wets' in 9 and 'does not wet' in 0, while guessing that metals alone are wetted gets 50. No nitride, silica or passivated face was among these. A search of twice the effort from another seed, on 25 random pairs of this sort, ended over 0.1 eV lower for 8 of 129 structures and as much higher for 1 (by at most 1.2 eV, or 11% of that one's binding against free atoms). It found 6 forms that the first hadn't, and missed 3. With a denser mesh (and a metal one layer thicker) or a wider sheet, the binding per atom of 12 clusters of four against free atoms moved by at most 0.09 eV (2%). Heaped less flat moved by at most 0.11 eV (10% of its mean size), but for one case whose new search missed the lowest heap, by 2.0 eV.", "doubts": ["Some of these results are doubtful; see the notes after them."], "energies_eV": {"heaped less flat, for the whole cluster (positive if flat is lower)": {"r²SCAN+rVV10": -0.11, "PBEsol": -0.21, "rev-vdW-DF2": 0.13, "HSE06+D3(BJ)": 0.19}, "binding per atom, against lone adatoms": {"r²SCAN+rVV10": 1.98, "PBEsol": 2.11, "rev-vdW-DF2": 1.81, "HSE06+D3(BJ)": 1.59}, "binding of the last atom, against a lone adatom": {"r²SCAN+rVV10": 2.91, "PBEsol": 3.06, "rev-vdW-DF2": 2.73}, "energy per atom over the bulk metal": {"r²SCAN+rVV10": 1.93, "PBEsol": 1.88, "rev-vdW-DF2": 1.65}, "binding per atom, against free atoms": {"r²SCAN+rVV10": 2.21, "PBEsol": 2.19, "rev-vdW-DF2": 1.95, "HSE06+D3(BJ)": 1.81}, "binding against two clusters, of 4 and 2 atoms": {"r²SCAN+rVV10": 2.65, "PBEsol": 2.75, "rev-vdW-DF2": 2.35, "HSE06+D3(BJ)": 2.28}, "binding against two clusters, of 3 and 3 atoms": {"r²SCAN+rVV10": 3.7, "PBEsol": 3.86, "rev-vdW-DF2": 3.48}}, "agreement_on_the_sign": {"heaped less flat, for the whole cluster (positive if flat is lower)": "the methods disagree", "binding per atom, against lone adatoms": "all 4 methods agree"}, "structures_in_r²SCAN+rVV10": {"surface_cell_ang": [[12.86, 0.0], [-2.05, 12.69]], "flat": {"shape": "planar", "raised_atoms": 0, "distances_between_neighbours_ang": [2.31, 2.31, 2.31, 2.31, 2.31, 2.31, 2.34, 2.35, 2.35], "each_atom's_nearest_in_the_slab_ang": ["F 2.86", "F 3.73", "F 2.86, O 2.99", "F 2.79", "F 2.38", "F 3.60"], "heights_over_the_clean_slab's_highest_atom_but_H_ang": [1.59, 1.64, 1.55, 1.49, 1.24, 1.35], "largest_move_of_a_slab_atom_but_H_ang": 0.2, "bader_charge_e": 0.16, "atoms'_Hirshfeld_moments_muB": [0.0, 0.0, 0.0, 0.0, 0.0, 0.0], "moment_of_the_cell_muB": 0.0, "highest_filled_and_lowest_empty_level_on_the_mesh_from_the_vacuum_eV": [-4.83, -3.02], "binding_within_the_cluster_lifted_off_and_frozen_eV": 12.36, "binding_of_that_frozen_cluster_to_the_slab_eV": 0.77, "distance_to_its_periodic_image_ang": 8.7, "atoms_from_its_middle_ang": ["Cu 1.33 -0.24 0.11", "Cu 0.89 -2.50 0.16", "Cu -0.88 -1.03 0.07", "Cu -0.45 1.28 0.02", "Cu 1.72 2.01 -0.24", "Cu -2.62 0.48 -0.13"], "nearest_slab_atoms_ang": ["F 3.01 3.60 -1.45", "F -0.70 3.17 -2.03", "F 3.30 -0.14 -1.96", "F -2.43 -2.84 -1.50", "O -0.92 -1.26 -2.91"]}, "heaped": {"shape": "three-dimensional", "raised_atoms": 3, "distances_between_neighbours_ang": [2.26, 2.32, 2.33, 2.33, 2.38, 2.39, 2.39, 2.4, 2.4, 2.42, 2.43, 2.44], "each_atom's_nearest_in_the_slab_ang": ["F 2.68", "O 4.05", "F 3.52", "O 3.22", "F 3.20", "O 2.08"], "heights_over_the_clean_slab's_highest_atom_but_H_ang": [1.28, 2.55, 2.28, 1.04, 2.4, 0.52], "largest_move_of_a_slab_atom_but_H_ang": 0.23, "bader_charge_e": 0.13, "atoms'_Hirshfeld_moments_muB": [0.0, 0.0, 0.0, 0.0, 0.0, 0.0], "moment_of_the_cell_muB": 0.0, "highest_filled_and_lowest_empty_level_on_the_mesh_from_the_vacuum_eV": [-4.36, -3.45], "binding_within_the_cluster_lifted_off_and_frozen_eV": 12.32, "binding_of_that_frozen_cluster_to_the_slab_eV": 0.92, "distance_to_its_periodic_image_ang": 8.9, "atoms_from_its_middle_ang": ["Cu 2.11 0.54 -0.40", "Cu 0.99 -1.19 0.87", "Cu 0.07 1.04 0.61", "Cu -1.89 0.94 -0.64", "Cu -1.32 -0.95 0.73", "Cu 0.04 -0.37 -1.16"], "nearest_slab_atoms_ang": ["O -0.05 -1.24 -3.05", "F 4.03 -0.23 -2.10", "Si -1.35 -2.24 -3.14", "Si 0.96 -0.48 -4.08", "F -1.55 -2.95 -1.76", "O 1.10 1.09 -3.74", "O -3.77 1.92 -3.07"]}}, "states_in_HSE06+D3(BJ)": {"flat": {"moment_of_the_cell_muB": 0.0, "highest_filled_and_lowest_empty_level_on_the_mesh_from_the_vacuum_eV": [-5.3, -2.66]}, "heaped": {"moment_of_the_cell_muB": 0.0, "highest_filled_and_lowest_empty_level_on_the_mesh_from_the_vacuum_eV": [-4.39, -3.05]}, "clean slab": {"band_edges_from_the_vacuum_on_a_2x2_mesh_through_Gamma_eV": [-10.29, -2.06]}, "D3's_part_of_heaped_less_flat_which_can_jump_with_coordination_eV": 0.05}, "lone_adatom": {"binding_against_the_free_atom_eV": {"r²SCAN+rVV10": 0.23, "PBEsol": 0.08, "rev-vdW-DF2": 0.14, "HSE06+D3(BJ)": 0.22}, "in_r²SCAN+rVV10": {"each_atom's_nearest_in_the_slab_ang": ["O 3.00, O 3.19, O 3.27, O 3.28, F 3.31"], "heights_over_the_clean_slab's_highest_atom_but_H_ang": [0.54], "largest_move_of_a_slab_atom_but_H_ang": 0.03, "bader_charge_e": 0.08, "atoms'_Hirshfeld_moments_muB": [0.8], "moment_of_the_cell_muB": 1.0, "highest_filled_and_lowest_empty_level_on_the_mesh_from_the_vacuum_eV": [-5.29, -3.85]}}, "free_atom's_unpaired_electrons": {"r²SCAN+rVV10": 1.0, "PBEsol": 1.0, "rev-vdW-DF2": 1.0, "HSE06+D3(BJ)": 1.0}, "bulk_metal_cohesive_energy_eV": {"r²SCAN+rVV10": 4.14, "PBEsol": 4.08, "rev-vdW-DF2": 3.6}, "clean_slab_in_r²SCAN+rVV10": {"band_edges_from_the_vacuum_on_a_2x2_mesh_through_Gamma_eV": [-9.39, -2.32]}, "other_runs": "Those of the lone adatom, the clean slab and the other references are in this pair's record of two atoms, and each smaller cluster's in its own.", "notes_on_the_results": {"doubts": ["The program questioned the state or energy of the flat cluster of 5 in PBEsol (unconfirmed_state) and the flat cluster of 5 in rev-vdW-DF2 (unconfirmed_state)."]}, "run_times": ["relaxations with a learned potential, and not DFT, 5 runs (110 atoms): 2 to 59 s each on one shared H100.", "search for a cluster's structures on the learned potential PET-MAD-S v1.6.0 (110 atoms): 991 s on 8 vCPUs (AMD EPYC).", "search for a cluster's structures on the learned potential PET-OMat-S v1.0.0 (110 atoms): 447 s on 8 vCPUs (AMD EPYC).", "r²SCAN+rVV10 points of a first look at a cluster, in the DFT code, 9 runs (110 atoms): 91 to 185 s each on 8 vCPUs (AMD EPYC, Intel Xeon).", "r²SCAN+rVV10 points of a first look at a cluster (first steps chosen on PET-MAD-S v1.6.0, corrected to them), in the DFT code, 5 runs (110 atoms): 106 to 345 s each on 8 vCPUs (AMD EPYC, Intel Xeon).", "r²SCAN+rVV10 points of a first look at a cluster (first steps chosen on PET-OMat-S v1.0.0, corrected to them), in the DFT code, 5 runs (110 atoms): 105 to 334 s each on 8 vCPUs (AMD EPYC, Intel Xeon).", "r²SCAN+rVV10 points that relax a cluster (first steps chosen on PET-OMat-S v1.0.0, corrected to them), in the DFT code, 2 runs (110 atoms): 109 to 128 s each on 8 vCPUs (AMD EPYC, Intel Xeon).", "r²SCAN+rVV10 points that relax a cluster, in the DFT code, 5 runs (110 atoms): 114 to 147 s each on 8 vCPUs (Intel Xeon).", "r²SCAN+rVV10 points that relax a cluster (first steps chosen on PET-MAD-S v1.6.0, corrected to them), in the DFT code (110 atoms): 89 s on 8 vCPUs (AMD EPYC).", "r²SCAN+rVV10 points that relax a cluster, with the search for lower states (first steps chosen on PET-OMat-S v1.0.0, corrected to them), in the DFT code (110 atoms): 264 s on 16 vCPUs (AMD EPYC).", "r²SCAN+rVV10 points that relax a cluster, with the search for lower states, in the DFT code, 3 runs (110 atoms): 240 to 694 s each on 16 vCPUs (AMD EPYC, Intel Xeon).", "PBEsol points that relax a cluster, with the search for lower states, in the DFT code, 2 runs (110 atoms): 153 to 177 s each on 16 vCPUs (Intel Xeon).", "rev-vdW-DF2 points that relax a cluster, with the search for lower states, in the DFT code, 2 runs (110 atoms): 205 to 237 s each on 16 vCPUs (Intel Xeon).", "HSE06+D3(BJ) single point of a cluster on its slab, with the search for lower states, in the DFT code, 2 runs (110 atoms): 49 to 55 s each on one H200.", "r²SCAN+rVV10 single points of a cluster lifted off its slab, with the search for lower states, in the DFT code, 2 runs (6 atoms): 66 to 160 s each on 8 vCPUs (AMD EPYC)."]}